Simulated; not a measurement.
{"series": "Pairs of Ca on a site of Al with a defect between the sites in α-Al2O3, at the charge 0", "what_changes": "the partner", "about": "These values are gathered from the members' own records, and the series may have further members that aren't given here. A pair of members is compared in the methods that have both. The methods disagree on it if two put it in opposite orders, each by more than any stated margin, and it's otherwise too close to tell if one is within that margin. Signs are counted likewise. A percentage is null where the mean size is within the margin. Agreement between methods doesn't show that they're right.", "quantities": [{"quantity": "the relaxation volume, in Å³", "methods_and_checks": ["Plane-wave PAW DFT, from supercells' stresses, with each method on its own lattice. Against measurements, and as a share of their mean size, HSE06 missed the volumes of 12 dopants in Si, Ge, GaAs and diamond by 20% on average, the pressure shifts of 16 levels in Si, Ge, GaAs and InP by 19%, and the traceless dipoles of 6 defects in Si and diamond by 26%, with every clear sign right. Most of those levels' shifts are largely the band's own. No other host was checked, and so no oxide or nitride."], "members": [{"member": "an interstitial Cu", "HSE06": 22.2, "DD-r²SCAN": 21.6, "r²SCAN": 22.4}, {"member": "an interstitial H", "HSE06": 14.8, "DD-r²SCAN": 14.6, "r²SCAN": 14.8}], "agreement": {"margin": 0.7, "all methods": {"on_each_member's_sign": {"agree": 2, "disagree": 0}, "on_each_pair's_order": {"agree": 1, "disagree": 0}}, "DD-r²SCAN against HSE06": {"on_each_member's_sign": {"agree": 2, "disagree": 0}, "on_each_pair's_order": {"agree": 1, "disagree": 0}, "mean_difference": -0.4, "mean_absolute_difference_as_percent_of_the_mean_size": 2.2, "mean_absolute_difference_in_changes_between_members_as_percent_of_their_mean_size": 5.4}, "r²SCAN against HSE06": {"on_each_member's_sign": {"agree": 2, "disagree": 0}, "on_each_pair's_order": {"agree": 1, "disagree": 0}, "mean_difference": 0.1, "mean_absolute_difference_as_percent_of_the_mean_size": 0.5, "mean_absolute_difference_in_changes_between_members_as_percent_of_their_mean_size": 2.7}}}]}